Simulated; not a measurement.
{"property": "nucleation of a metal on a surface: a small cluster, flat against heaped", "metal": "Ti", "atoms": 3, "substrate": "Ta(110)", "series": ["Ti clusters on Ta(110), by the number of atoms", "Clusters of 3 atoms on Ta(110), by the metal", "Clusters of 3 Ti atoms, by the substrate"], "slab": "The slab was cut from the bulk crystal, and its lowest 48 atoms are held. Its cell has 96 atoms.", "method": "Plane-wave PAW DFT, with a dipole correction, a 3×3 k-mesh and 0.15 eV of Gaussian smearing, from which the energies are extrapolated to none. r²SCAN+rVV10 (cutoff 450 eV) chose the structures. RPBE (420 eV) and PBEsol (420 eV) relaxed those again wherever they give a value, with no wider search. Each of these has its own lattice constant. In the DFT code each final energy had a search for lower electronic states with collinear spins, which doesn't try every magnetic order. There is no spin–orbit, zero-point or thermal term, and no vibrations were calculated. The free atom is in each method's lowest state, which needn't be the real atom's.", "search": "The learned potentials PET-MAD-S v1.6.0 and PET-OMat-S v1.0.0 (with D3) relaxed 200 random, grown and altered starts, and any that split or came within 4.3 Å of its periodic image was dropped. r²SCAN+rVV10 at 450 eV on a 2×2 k-mesh shifted off Γ began to relax 6 of their low structures, and went on with 5, of which 2 had the full settings. A potential also chose some of the relaxations' steps, but every structure here ends on DFT's own forces (at most 0.06 eV/Å, or 0.08 in the other relaxed methods).", "definitions": "A cluster is heaped if an atom sits on top of others, or stands over 1.2 Å above one and clearly further from the slab, so an upright one counts. Any other is called flat, and can be tilted, puckered or even three-dimensional. Either may be a saddle. One under which a bond of the slab has parted counts apart, as reacted. Reactions, alloying and defects weren't searched for. But for their difference, the energies are of the lower of flat and heaped, and a positive binding is a gain.", "known_errors": "This method missed our own marks against measurements. In r²SCAN+rVV10, dimers' binding on metals had a median error of 47% (0.09 eV; always guessing the measured median gives 34%), too strong in 6 of 14, with the right sign in 10 of 11 changes over 0.1 eV. Lone atoms' binding, nearly all on metals, had a median error of 26% (0.53 eV; always guessing the measured median gives 15%), too strong in 21 of 26, with the right sign in 48 of 62 changes over 0.1 eV. Whether the flat cluster of six is the lower gave the observed wetting in 50 of 59 pairs, and wrongly said 'wets' in 9 and 'does not wet' in 0, while guessing that metals alone are wetted gets 50. No nitride, silica or passivated face was among these. A search of twice the effort from another seed, on 25 random pairs of this sort, ended over 0.1 eV lower for 8 of 129 structures and as much higher for 1 (by at most 1.2 eV, or 11% of that one's binding against free atoms). It found 6 forms that the first hadn't, and missed 3. With a denser mesh (and a metal one layer thicker) or a wider sheet, the binding per atom of 12 clusters of four against free atoms moved by at most 0.09 eV (2%). Heaped less flat moved by at most 0.11 eV (10% of its mean size), but for one case whose new search missed the lowest heap, by 2.0 eV.", "energies_eV": {"binding per atom, against lone adatoms": {"r²SCAN+rVV10": 0.22, "RPBE": 0.29, "PBEsol": 0.35}, "binding of the last atom, against a lone adatom": {"r²SCAN+rVV10": 0.44, "RPBE": 0.56, "PBEsol": 0.66}, "energy per atom over the bulk metal": {"r²SCAN+rVV10": 0.05, "RPBE": 0.09, "PBEsol": 0.14}, "binding per atom, against free atoms": {"r²SCAN+rVV10": 4.83, "RPBE": 4.72, "PBEsol": 5.68}}, "agreement_on_the_sign": {"binding per atom, against lone adatoms": "all 3 methods agree"}, "forms_not_found": {"heaped": "Of the heaped structures that r²SCAN+rVV10 followed, 2 became flat."}, "structures_in_r²SCAN+rVV10": {"surface_cell_ang": [[11.41, -8.07], [7.61, 10.76]], "flat": {"shape": "planar", "raised_atoms": 0, "distances_between_neighbours_ang": [2.89, 2.91, 3.31], "each_atom's_nearest_in_the_slab_ang": ["Ta 2.58, Ta 2.75", "Ta 2.63, Ta 2.63, Ta 2.91", "Ta 2.59, Ta 2.70"], "heights_over_the_clean_slab's_highest_atom_but_H_ang": [2.08, 2.02, 2.05], "largest_move_of_a_slab_atom_but_H_ang": 0.11, "bader_charge_e": 1.39, "atoms'_Hirshfeld_moments_muB": [1.4, -1.2, 1.1], "moment_of_the_cell_muB": 1.4, "work_function_eV": 4.11, "binding_within_the_cluster_lifted_off_and_frozen_eV": 2.83, "binding_of_that_frozen_cluster_to_the_slab_eV": 11.65, "distance_to_its_periodic_image_ang": 9.9, "atoms_from_its_middle_ang": ["Ti 1.67 0.75 0.03", "Ti -0.46 -1.78 -0.03", "Ti -1.21 1.03 0.00"], "nearest_slab_atoms_ang": ["Ta 0.66 -0.46 -2.01", "Ta -0.22 2.29 -2.04", "Ta -1.21 -3.21 -2.11", "Ta -2.22 -0.50 -1.97", "Ta 2.63 2.26 -2.07", "Ta -3.11 2.26 -2.02", "Ta 3.57 -0.47 -2.02", "Ta 1.66 -3.17 -1.98"]}}, "lone_adatom": {"binding_against_the_free_atom_eV": {"r²SCAN+rVV10": 4.61, "RPBE": 4.43, "PBEsol": 5.33}, "in_r²SCAN+rVV10": {"each_atom's_nearest_in_the_slab_ang": ["Ta 2.64, Ta 2.64, Ta 3.02, Ta 3.03"], "heights_over_the_clean_slab's_highest_atom_but_H_ang": [1.97], "largest_move_of_a_slab_atom_but_H_ang": 0.07, "bader_charge_e": 0.54, "atoms'_Hirshfeld_moments_muB": [1.6], "moment_of_the_cell_muB": 2.0, "work_function_eV": 4.56}}, "free_atom's_unpaired_electrons": {"r²SCAN+rVV10": 4.0, "RPBE": 3.7, "PBEsol": 4.0}, "bulk_metal_cohesive_energy_eV": {"r²SCAN+rVV10": 4.87, "RPBE": 4.81, "PBEsol": 5.82}, "clean_slab_in_r²SCAN+rVV10": {"work_function_eV": 4.99}, "other_runs": "Those of the lone adatom, the clean slab and the other references are in this pair's record of two atoms, and each smaller cluster's in its own.", "run_times": ["search for a cluster's structures on the learned potential PET-MAD-S v1.6.0 (99 atoms): 234 s on 8 vCPUs (Intel Xeon).", "search for a cluster's structures on the learned potential PET-OMat-S v1.0.0 (99 atoms): 340 s on 8 vCPUs (AMD EPYC).", "r²SCAN+rVV10 points of a first look at a cluster (first steps chosen on PET-MAD-S v1.6.0, corrected to them), in the DFT code, 2 runs (99 atoms): 505 to 1,126 s each on 32 vCPUs (AMD EPYC, Intel Xeon).", "r²SCAN+rVV10 points of a first look at a cluster (first steps chosen on PET-MAD-S v1.6.0, corrected to them), in the DFT code (99 atoms): 1,368 s on 16 vCPUs (Intel Xeon 6975P-C).", "r²SCAN+rVV10 points of a first look at a cluster (first steps chosen on PET-OMat-S v1.0.0, corrected to them), in the DFT code, 3 runs (99 atoms): 367 to 1,254 s each on 32 vCPUs (AMD EPYC, AMD EPYC 9755, Intel Xeon).", "r²SCAN+rVV10 points that relax a cluster (first steps chosen on PET-MAD-S v1.6.0, corrected to them), in the DFT code (99 atoms): 752 s on 16 vCPUs (AMD EPYC).", "r²SCAN+rVV10 points that relax a cluster (first steps chosen on PET-OMat-S v1.0.0, corrected to them), in the DFT code, 2 runs (99 atoms): 4,472 to 6,117 s each on 32 vCPUs (AMD EPYC 9755, Intel Xeon).", "r²SCAN+rVV10 points that relax a cluster, with the search for lower states (first steps chosen on PET-MAD-S v1.6.0, corrected to them), in the DFT code (99 atoms): 5,571 s on 32 vCPUs (AMD EPYC 9755).", "r²SCAN+rVV10 points that relax a cluster, with the search for lower states (first steps chosen on PET-OMat-S v1.0.0, corrected to them), in the DFT code (99 atoms): 8,946 s on 32 vCPUs (AMD EPYC 9755).", "r²SCAN+rVV10 points that relax a cluster, with the search for lower states, in the DFT code (99 atoms): 10,008 s on 32 vCPUs (Intel Xeon).", "RPBE points that relax a cluster, with the search for lower states (first steps chosen on PET-OMat-S v1.0.0, corrected to them), in the DFT code (99 atoms): 926 s on 32 vCPUs (AMD EPYC).", "PBEsol points that relax a cluster, with the search for lower states (first steps chosen on PET-OMat-S v1.0.0, corrected to them), in the DFT code (99 atoms): 1,005 s on 32 vCPUs (Intel Xeon).", "r²SCAN+rVV10 single points of a cluster lifted off its slab, with the search for lower states, in the DFT code (3 atoms): 822 s on 8 vCPUs (Intel Xeon)."]}